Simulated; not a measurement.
{"series": "Adsorption of the hydrides of Si, P, S and Cl on Mo(110), with half a layer of O in threefold hollows (2×1)", "what_changes": "the element", "about": "These values are gathered from the members' own records, and the series may have further members that aren't given here. A pair of members is compared in the methods that have both. The methods disagree on it if two put it in opposite orders, each by more than any stated margin, and it's otherwise too close to tell if one is within that margin. Signs are counted likewise. A percentage is null where the mean size is within the margin. Agreement between methods doesn't show that they're right.", "quantities": [{"quantity": "adsorption energy, in eV", "methods_and_checks": ["Plane-wave PAW DFT, with one adsorbate in a periodic slab's cell. A learned potential proposed the poses, r²SCAN+rVV10 relaxed the best, and the other functionals took its lowest structure, which they relaxed again on metals and left as it was elsewhere, so another form may be lower in them. Each value is for the lowest structure found in which the adsorbate stays whole, counted from the clean slab and the free adsorbate, and is negative for binding. A member that reacted in every start, or in effect in its lowest structure, is missing. Reactions weren't searched for and no barrier was calculated, so a member with no remark on a lower product may be only metastable too. Members can also differ in their cell, as each one's coverage shows, and unlike surfaces in their slab's thickness and in how fully they're ended."], "members": [{"member": "SiH4", "note": "0.9 per nm²; H bonded to the surface's Mo at 1.98 Å; the search also met a lower product of a reaction, at -1.34 eV in r²SCAN+rVV10; its class is unchecked against measurements", "r²SCAN+rVV10": -0.43, "rev-vdW-DF2": -0.38, "vdW-DF2": -0.25, "RPBE": -0.02}, {"member": "PH3", "note": "0.9 per nm²; P bonded to the surface's Mo at 2.50 Å; its class is unchecked against measurements", "r²SCAN+rVV10": -1.16, "rev-vdW-DF2": -1.07, "vdW-DF2": -0.7, "RPBE": -0.47}, {"member": "H2S", "note": "0.9 per nm²; S bonded to the surface's Mo at 2.63 Å; the search also met a lower product of a reaction, at -1.94 eV in r²SCAN+rVV10; its class is unchecked against measurements", "r²SCAN+rVV10": -0.8, "rev-vdW-DF2": -0.74, "vdW-DF2": -0.49, "RPBE": -0.16}, {"member": "HCl", "note": "0.9 per nm²; Cl partly bonded to the surface's Mo at 2.98 Å, hydrogen-bonded; the search also met a lower product of a reaction, at -2.14 eV in r²SCAN+rVV10; its class is unchecked against measurements", "r²SCAN+rVV10": -0.42, "rev-vdW-DF2": -0.35, "vdW-DF2": -0.28}], "agreement": {"margin": 0.05, "all methods": {"on_each_member's_sign": {"agree": 3, "disagree": 0, "too_close_to_tell": 1}, "on_each_pair's_order": {"agree": 5, "disagree": 0, "too_close_to_tell": 1}}, "rev-vdW-DF2 against r²SCAN+rVV10": {"on_each_member's_sign": {"agree": 4, "disagree": 0}, "on_each_pair's_order": {"agree": 5, "disagree": 0, "too_close_to_tell": 1}, "mean_difference": 0.0675, "mean_absolute_difference_as_percent_of_the_mean_size": 9.6, "mean_absolute_difference_in_changes_between_members_as_percent_of_their_mean_size": 5.0}, "vdW-DF2 against r²SCAN+rVV10": {"on_each_member's_sign": {"agree": 4, "disagree": 0}, "on_each_pair's_order": {"agree": 5, "disagree": 0, "too_close_to_tell": 1}, "mean_difference": 0.272, "mean_absolute_difference_as_percent_of_the_mean_size": 38.8, "mean_absolute_difference_in_changes_between_members_as_percent_of_their_mean_size": 42.1}, "RPBE against r²SCAN+rVV10": {"on_each_member's_sign": {"agree": 2, "disagree": 0, "too_close_to_tell": 1}, "on_each_pair's_order": {"agree": 3, "disagree": 0}, "mean_difference": 0.58, "mean_absolute_difference_as_percent_of_the_mean_size": 72.8, "mean_absolute_difference_in_changes_between_members_as_percent_of_their_mean_size": 38.4}}}]}